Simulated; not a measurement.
{"title": "A surface atom hands back one end group and leaves with two (the surface: diamond(111), with one F on each top C atom; the site: 1; the atom's end groups: F₃; the atom's bonds to the solid: 1; the earlier steps: 2 × F₂; the group that moves: F)", "sort": "a surface atom hands back one end group and leaves with two", "series": [{"series": "A surface atom hands back one end group and leaves with two (the atom's end groups: F₃; the atom's bonds to the solid: 1; the earlier steps: 2 × F₂; the group that moves: F)", "what_changes": "the surface and its site", "here": "diamond(111), with one F on each top C atom; site 1; (*C)CF₃"}], "method": "The structures were to be converged with r²SCAN+rVV10 on a slab, in VASP 6.6.1, after any search for them with a learned potential.", "no_result": "The potential found no product of an earlier step that holds together. ", "run_times": ["r²SCAN+rVV10 relaxation in VASP, with the learned potential PET-MAD choosing the steps (128 atoms): 2,823 s on 32 vCPUs (AMD EPYC).", "r²SCAN+rVV10 single point in VASP, after a rough start in RPBE (128 atoms): 578 s on 32 vCPUs (AMD EPYC).", "search for the lowest product with the learned potential PET-MAD and D3(BJ) (130 atoms): 347 s on 16 vCPUs (AMD EPYC)."]}